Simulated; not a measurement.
{"property": "structure and energy of a dislocation's core", "host": "InP", "host_structure": "zinc-blende", "dislocation": "Frank partial of vacancy type", "burgers_vector": "1/3⟨111⟩, 3.41 Å long", "line": "⟨110⟩", "fault_plane": "{111}", "form": "In core: 5/7 ring, with every atom fourfold; P core: another bonding, which relaxed from the start '5/7 ring, with every atom fourfold' (rings as seen along the line)", "series": "The Frank partial of vacancy type by host and by form, and the dislocations of InP.", "cell": "A periodic cell of 308 atoms, 8.4 Å long along the line, has two straight dislocations of opposite sign, joined by a ribbon of intrinsic stacking fault. Each lies 18 Å from the nearest other, and the cell was strained to cancel its mean stress, except along the line. The two cores are chemically unlike, and can carry opposite charges, which shifts each one's electrostatic potential.", "method": "Plane-wave PAW DFT, at 0 K, with no vibrations or spin–orbit coupling. Every run has a cutoff of 330 eV (the middle of its fade, and below the program's default for many elements) and Gaussian smearing of 0.01 eV. r²SCAN relaxed the structures, at its own lattice. The values in HSE06 and a dielectric-dependent r²SCAN hybrid (10.3% exact exchange, which is 1/ε∞ in r²SCAN) are single points on those. Each supercell's energy follows the DFT code's search for lower electronic states, magnetic ones included. Forces are under 0.005 eV/Å on a 1×1×2 k-mesh that is shifted by a quarter step. The final energies and bands are on Γ-centred meshes, of 1×1×6 in r²SCAN, and 1×1×4 in HSE06 and the dielectric-dependent r²SCAN hybrid.", "search": "Classical potentials, fitted to other crystals of this sort or to this one, relaxed 7346 starts from elasticity, some after heating. DFT relaxed 3 of their low or well-known forms. The learned potential PET-MAD then relaxed 480 random leaps from the lowest, and DFT relaxed 4 of its other forms. Only neutral, stoichiometric cells of this period were tried.", "definition": "Energies are for each Å of one dislocation, as the mean of the two. The excess is over the same atoms in the perfect crystal, and depends on this cell. The core's energy is that less the array's anisotropic elastic energy and the fault's, such that a lone dipole of width d along x has 2 E_core + 2 K ln(d/b) + γd. So it depends on the choice of b as the core's radius. The excess volume is the cell's over the crystal's for the same atoms, at the crystal's length along the line. Forms are compared by the core's energy, with r²SCAN's elastic and fault energies in every method.", "known_errors": "This kind of calculation missed its check against measurements. Only 4 of 11 HSE06 level depths were within a factor of 1.5 (median error 61%), and those of partials in CdTe, ZnSe and GaN, which charge each other in these cells, were 680–850% too deep. r²SCAN matched 9 of 11 imaged forms, no better than guessing, missing AlN's edge and GaN's mixed core. Two spacings in CdTe were 1% and 11% too wide. Energies and bond lengths are unchecked. For the lowest forms of 12 partials and Lomer dislocations, a cell with 1.8 times the atoms changed the core's energy by 0.005 eV/Å (2%) on average, and the array's HSE06 gap by 0.05 eV (5%). Split and metallic cores can change several times as much. In 19 random cases, twice as many leaps from another seed found a lower form twice, by up to 0.015 eV/Å (4%), and once missed the first search's, by 0.07 eV/Å (12%). In 58 tests of r²SCAN, PBEsol and RPBE on small cells, these settings gave forces within 0.5% of those at 600 eV with the default cores.", "doubts": ["Some of these results are doubtful; see the notes after them."], "excess_energy_eV_per_ang": {"r²SCAN": 0.885, "HSE06": 0.91, "dielectric-dependent r²SCAN hybrid": 0.922}, "agreement": "They span 0.037 eV/Å, or 4% of their mean size.", "in_r²SCAN": {"core_energy_eV_per_ang": 0.692, "elastic_energy_eV_per_ang": 0.177, "prefactor_K_eV_per_ang": 0.29, "fault_energy_mJ_per_m2": 20, "excess_volume_ang3_per_ang": -0.3, "crystal": {"lattice_ang": {"a": 5.907}, "stiffness_GPa": {"C11": 98, "C12": 53, "C44": 46}}}, "forms": {"energy_over_r²SCAN's_lowest_form_eV_per_ang": {"In core: a bonding that the learned potential proposed, split or spread over 7 Å; P core: a bonding that the learned potential proposed, split or spread over 10 Å": {"r²SCAN": 0.0, "HSE06": 0.0, "dielectric-dependent r²SCAN hybrid": 0.0}, "In core: 5/7 ring, with every atom fourfold; P core: another bonding, which relaxed from the start '5/7 ring, with every atom fourfold' (rings as seen along the line)": {"r²SCAN": 0.079, "HSE06": 0.093, "dielectric-dependent r²SCAN hybrid": 0.087}}, "agreement": "No method puts another form more than 0.005 eV/Å below r²SCAN's lowest.", "caution": "Some of these results are doubtful; see the notes after them.", "notes_on_the_results": {"caution": ["The forms' two cores ended from 23 to 26 Å apart along x. The elastic term makes up for that only roughly: one 60° core of Si differed by 0.06 eV/Å (18%) between 17 and 21 Å."]}}, "Kohn_Sham_levels": {"about": "In eV above the perfect crystal's valence edge, as the potential at the atoms farthest from the cores places it, and at the mesh's k-points. They include the shifts from the array's strain and its fault. Where has_gap is false, bands overlap or are partly filled. bands has up to four filled and four empty ones that reach into the gap (in a magnetic cell each is one spin's), each as its lowest and highest level, its filling, and at its end nearest mid-gap its shares within 2.3 bonds of the In core and the P core (where an even spread gives 0.11).", "r²SCAN": {"crystal's_gap": 1.03, "highest_filled_level": 0.79, "lowest_empty_level": 0.83, "has_gap": true}, "HSE06": {"crystal's_gap": 1.36, "highest_filled_level": 0.93, "lowest_empty_level": 1.15, "has_gap": true, "bands": [[-0.04, 0.09, 1.0, 0.16, 0.37], [0.12, 0.39, 1.0, 0.0, 0.91], [0.15, 0.91, 1.0, 0.89, 0.0], [1.15, 1.78, 0.0, 0.25, 0.13]]}, "dielectric-dependent r²SCAN hybrid": {"crystal's_gap": 1.5, "highest_filled_level": 0.85, "lowest_empty_level": 1.28, "has_gap": true}}, "structure_in_r²SCAN": {"about": "z is along the line, and y normal to {111}. The atoms nearest to a core are given as element, x, y and z in Å from its middle, and Löwdin charge in e (less the cell's mean). Atoms count as bonded within 1.2 times the crystal's bond, and like ones that share no unlike neighbour within 1.22 times their covalent radii's sum and 1.4 bonds (1.5 if both lack a neighbour). A core is named after the element of most of its oddly bonded atoms.", "cell_ang": [[23.0, -21.76, -2.23], [20.64, 21.76, 1.92], [0.0, 0.0, 8.35]], "In core": {"period_ang": 4.18, "in_8.35_ang_of_line": {"rings_of_3_4_5_or_7_atoms": {"5": 4, "7": 6}, "atoms_without_their_four_usual_neighbours": {"In bonded to 2 In and 2 P": 4}}, "shortest_and_longest_bonds_ang": {"In–P": [2.48, 2.76], "In–In": [2.81, 2.89]}, "least_and_greatest_bond_angle_deg": [80, 140], "least_and_greatest_Voronoi_volume_percent_over_the_crystal's": [-8.0, 10.4], "electron's_potential_energy_around_it_over_the_far_atoms'_eV": 0.03, "atoms": ["In -0.95 -0.81 6.98 0.15", "In -0.97 -0.81 2.80 0.15", "In -1.73 0.97 4.85 0.10", "In -1.73 0.97 0.66 0.10", "P 1.18 -1.68 3.95 -0.33", "P 1.19 -1.69 8.13 -0.33", "In 2.23 -0.47 1.88 0.31", "In 2.23 -0.47 6.05 0.31", "P 2.05 2.28 2.11 -0.31", "P 2.05 2.28 6.28 -0.31", "In 1.01 3.51 4.23 0.32", "In 1.01 3.51 0.05 0.32", "P -1.53 3.43 4.46 -0.30", "P -2.71 -2.60 6.54 -0.31", "P -1.53 3.43 0.28 -0.30", "P -2.74 -2.60 2.36 -0.31", "P -4.18 0.50 4.52 -0.31", "P -4.19 0.51 0.33 -0.31", "In 0.99 -4.33 4.15 0.33", "In 0.99 -4.33 8.32 0.33", "In -4.04 -1.99 0.27 0.30", "In -4.05 -1.99 4.47 0.30", "P 4.64 -1.30 1.98 -0.30", "P 4.64 -1.30 6.15 -0.30"]}, "P core": {"period_ang": 8.35, "in_8.35_ang_of_line": {"rings_of_3_4_5_or_7_atoms": {"4": 1, "5": 4, "7": 8}, "atoms_without_their_four_usual_neighbours": {"In bonded to 5 P": 1, "P bonded to 2 In and 1 P": 1, "P bonded to 2 In and 2 P": 2, "P bonded to 3 In and 1 P": 1}}, "shortest_and_longest_bonds_ang": {"In–P": [2.45, 2.92], "P–P": [2.15, 2.18]}, "least_and_greatest_bond_angle_deg": [73, 140], "least_and_greatest_Voronoi_volume_percent_over_the_crystal's": [-20.3, 10.7], "electron's_potential_energy_around_it_over_the_far_atoms'_eV": 0.02, "atoms": ["P 0.07 -0.08 7.67 -0.26", "P 0.21 -0.09 4.39 -0.04", "P 0.31 -0.98 2.40 -0.16", "P 0.96 -1.22 6.09 0.07", "In -1.90 0.79 6.20 0.32", "In -1.99 0.55 2.02 0.33", "In 1.71 1.87 8.07 0.28", "In 1.88 1.90 4.12 0.27", "In 2.88 -0.88 1.93 0.29", "P -3.21 -0.28 4.17 -0.29", "P -3.25 -0.28 8.28 -0.30", "P 2.98 1.58 1.90 -0.32", "In 3.45 -0.93 6.13 0.27", "P 3.27 1.53 6.15 -0.31", "In 0.36 -3.60 2.14 0.31", "In 0.47 -3.74 6.22 0.29", "P -1.84 3.33 2.01 -0.32", "P -1.90 3.47 6.18 -0.32", "In -3.16 -2.93 8.30 0.32", "In -3.16 -2.94 4.14 0.32", "P -2.05 -4.05 6.22 -0.31", "P 4.20 -1.79 3.92 -0.30", "P 4.21 -1.80 8.34 -0.29", "P -2.12 -4.09 2.04 -0.31", "P 1.55 4.40 8.22 -0.29", "P 1.56 4.41 4.10 -0.29", "P 1.56 -4.59 0.03 -0.31"]}}, "notes_on_the_results": {"doubts": ["In r²SCAN this cell has little or no gap, so its energy and structure may depend on the few k-points along the line, and a hybrid's gap or moments there can be false."]}, "run_times": ["r²SCAN relaxations of a clean dipole's atoms and cell, in the DFT code, 4 runs (308 atoms): 59 to 71 s each on one H200.", "r²SCAN single point of a clean dipole, with a search for lower electronic states, in the DFT code (308 atoms): 73 s on one H200.", "HSE06 single point of a clean dipole, with a search for lower electronic states, in the DFT code (308 atoms): 84 s on one H200.", "dielectric-dependent r²SCAN hybrid single point of a clean dipole, with a search for lower electronic states, in the DFT code (308 atoms): 217 s on one H200.", "r²SCAN relaxations of the stacking fault alone, in the DFT code (12 atoms): 72 s on 8 vCPUs (AMD EPYC).", "a search for other forms of the cores, with the learned potential PET-MAD, 3 runs (308 to 312 atoms): 381 to 792 s each on 16 vCPUs (AMD EPYC).", "r²SCAN single point of the perfect supercell, with a search for lower electronic states, in the DFT code (336 atoms): 25 s on one H200.", "HSE06 single point of the perfect supercell, with a search for lower electronic states, in the DFT code (336 atoms): 49 s on one H100.", "dielectric-dependent r²SCAN hybrid single point of the perfect supercell, with a search for lower electronic states, in the DFT code (336 atoms): 62 s on one H200.", "r²SCAN relaxations of a clean dipole's atoms and cell, in the DFT code, 2 runs (312 atoms): 50 to 76 s each on one H100."]}